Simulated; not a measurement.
{"formula": "Sr3AuSi2", "space_group": "Pnma", "property": "Bader charges", "method": {"name": "r²SCAN, with Bader's analysis of the density", "program": "our DFT code", "known_error": "In our tests on over 100 crystals, our DFT code's and VASP's mean charges of an element differed by 0.01 e in the median, and by about 0.3 e at most, in perchlorates, where our DFT code's match a calculation with all the electrons."}, "notes": ["Sites are numbered by element in the order of the structure's list, and are given only where an element's atoms differ by 0.05 e or more.", "A Bader charge is not an oxidation state: in a salt it's usually smaller, and in an alloy it also counts how the atoms share the space.", "Our own script averages the atoms' charges, and gives any maximum of the density on a bond between two like atoms of a non-metal or metalloid to those atoms.", "Electrons between the atoms, as in an electride, count as an atom's unless the density has a maximum there.", "The values leave out spin–orbit coupling."], "structure": {"cell": {"a": 12.526, "b": 4.419, "c": 12.852}, "sites": [["Sr", "4c", 0.0614, 0.25, 0.1224], ["Sr", "4c", 0.2002, 0.25, 0.8046], ["Sr", "4c", 0.3826, 0.25, 0.0548], ["Au", "4c", 0.1303, 0.25, 0.3674], ["Si", "4c", 0.2993, 0.25, 0.4828], ["Si", "4c", 0.4645, 0.25, 0.8138]], "relaxed_in": "r²SCAN", "starting_structure": "a guess, made by putting other elements into a known structure and scaling its cell"}, "values": {"mean_charges_e": {"Sr": 1.34, "Au": -1.3, "Si": -1.36}, "charges_of_unlike_sites_e": {"Si1": -1.6, "Si2": -1.12}, "mean_basin_volumes_Å3": {"Sr": 22.3, "Au": 31.0, "Si": 40.0}}, "ground_state": {"method": "r²SCAN", "program": "our DFT code", "energy_above_hull_meV_per_atom": 98, "magnetic_order": "none"}, "run_times": {"this_property": ["Our DFT code, r²SCAN single point with Bader charges (24 atoms, 126 k-points): 38 s on 16 vCPUs (Intel Xeon)."]}}